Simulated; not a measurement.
{"series": "The size of Au on a site of Zn in crystals with a gap, at the charge -1", "what_changes": "the host", "about": "These values are gathered from the members' own records, and the series may have further members that aren't given here. A pair of members is compared in the methods that have both. The methods disagree on it if two put it in opposite orders, each by more than any stated margin, and it's otherwise too close to tell if one is within that margin. Signs are counted likewise. A percentage is null where the mean size is within the margin. Agreement between methods doesn't show that they're right.", "quantities": [{"quantity": "the relaxation volume with the Fermi level tied to the valence band's edge, in Å³", "methods_and_checks": ["Plane-wave PAW DFT, from supercells' stresses, with each method on its own lattice. Against measurements, and as a share of their mean size, HSE06 missed the volumes of 12 dopants in Si, Ge, GaAs and diamond by 20% on average, the pressure shifts of 16 levels in Si, Ge, GaAs and InP by 19%, and the traceless dipoles of 6 defects in Si and diamond by 26%, with every clear sign right. Most of those levels' shifts are largely the band's own. No other host was checked, and so no oxide or nitride."], "members": [{"member": "wurtzite ZnO", "HSE06": 9.2, "DD-r²SCAN": 8.6, "r²SCAN": 8.0}, {"member": "zinc-blende ZnS", "HSE06": 5.5, "DD-r²SCAN": 5.4, "r²SCAN": 5.3}, {"member": "zinc-blende ZnSe", "HSE06": 5.6, "DD-r²SCAN": 5.5, "r²SCAN": 5.6}], "agreement": {"margin": 0.7, "all methods": {"on_each_member's_sign": {"agree": 3, "disagree": 0}, "on_each_pair's_order": {"agree": 2, "disagree": 0, "too_close_to_tell": 1}}, "DD-r²SCAN against HSE06": {"on_each_member's_sign": {"agree": 3, "disagree": 0}, "on_each_pair's_order": {"agree": 2, "disagree": 0, "too_close_to_tell": 1}, "mean_difference": -0.267, "mean_absolute_difference_as_percent_of_the_mean_size": 3.9, "mean_absolute_difference_in_changes_between_members_as_percent_of_their_mean_size": 13.5}, "r²SCAN against HSE06": {"on_each_member's_sign": {"agree": 3, "disagree": 0}, "on_each_pair's_order": {"agree": 2, "disagree": 0, "too_close_to_tell": 1}, "mean_difference": -0.467, "mean_absolute_difference_as_percent_of_the_mean_size": 6.9, "mean_absolute_difference_in_changes_between_members_as_percent_of_their_mean_size": 32.4}}}]}